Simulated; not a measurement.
{"film": "amorphous In–Ga–Zn oxide (In:Ga:Zn = 1:1:4)", "defect": "an added H₂ molecule", "series": "H₂ molecules in amorphous In–Ga–Zn oxide (In:Ga:Zn = 1:1:4), from site to site", "method": "Plane-wave PAW DFT in our DFT code, at the one k-point (¼, ¼, ¼) and at the film's own fixed lattice. r²SCAN found the structures, with the middle of a smooth cutoff at 330 eV in the searches and then at 540 eV. HSE06, DD-PBE0 and HISS are single points at those structures, at 510 eV. DD-PBE0 has 1/ε∞ = 0.272 of exact exchange, by the film's calculated ε∞, and HISS is a double range-separated hybrid. An even number of electrons was relaxed without spin, and then tested for a lower magnetic state in r²SCAN, but in the hybrids only at saddles with a narrow gap. \"HSE06, relaxed\" is no single point, but has each structure converged again in HSE06. At each charge DFT relaxed starting structures about the site, and for a full shell that stayed there a learned potential proposed more. The lowest form at the site was taken, which needn't be the lowest in the cell. Where hops were searched, it then settled, step by step, into any lower minimum that it reaches with its electrons kept, either over less than 0.2 eV or, if that minimum is no hop away, by a way no higher than its lowest hop. Values are for the settled form unless they say otherwise. Only intact H₂ was searched, and a split pair may lie lower. Its turning is treated as a harmonic vibration, which is crude in a wide void. A hop moves an O or H by over 1.5 Å to another site, or changes what an H is bonded to. It keeps any trapped electrons at every minimum and saddle on its way, and in r²SCAN has a barrier back of at least 0.15 eV. Its barrier is r²SCAN's highest saddle over the start, with no zero-point energy or correction for images. Where it has several, those within 0.1 eV of that one were tested too, and some lower ones, as where its prefactor is large. Its rate adds the waiting time over any of them that lengthens the wait by a quarter or more in some method. An untested one may still be the slowest. A rate is along that one way, and counts no time in any minimum but the start. A hop's end may fall further. A single hop may be undone, so these aren't the activation energies of diffusion. Climbing-image nudged elastic bands (NEBs) ran towards the likeliest neighbouring minima. A saddle was sought at each hump, and any that converged was relaxed down both sides, until saddles, or NEBs with no hump, joined the two ends, or a few rounds had run. The lowest hops found are given, with each sort of end in turn. Rates are from harmonic transition-state theory with quantum modes and no thermal expansion, times Skodje and Truhlar's tunnelling factor for a parabolic barrier. A prefactor is one saddle's rate divided by exp(−barrier/kT), so it includes the zero-point energy, which the barrier leaves out. Every method's rate has r²SCAN's prefactor, in which any other mode within 15 cm⁻¹ of zero counts as 15. The modes are the whole cell's, at the lower cutoff. Structures and charges are r²SCAN's. In, Ga and Zn count as bonded to O within 2.65, 2.35 and 2.5 Å, and to H within 2.45, 2.2 and 2.25. A bond to O is broken or made if it passes that by 0.15 Å on both sides. Coordinates are in Å from the O, the vacant site, the H or the middle of two H.", "film's_making": "The film is modelled by 6 cubic, periodic and stoichiometric cells of 156 atoms, with no surface and no hydrogen of their own. A learned potential cooled each from a melt, at 10 K/ps from 1,900 to 700 K, at no pressure. 2 more of this film's cells were dropped for beginning to crystallise. r²SCAN relaxed the cells to zero pressure, though a cube keeps a shear stress of about 1 GPa, and aged them: it put a vacancy (neutral, and +2) or a proton at each O, or a hydride beside each metal atom, relaxed, undid that and relaxed again, and kept any form that was over 0.04 eV lower with no O–O or metal–metal bond. A wider search can still find lower ones. A sputtered or ALD film isn't made so, and its structure may differ.", "known_errors": "At 34 sites r²SCAN's search was repeated with twice the effort and another seed. Of their 50 lowest barriers, 37 stayed within 0.05 eV. The rest moved by a median of 24%, and three several-fold, mostly as the defect began in another form. At the full cutoff and with opposite finite differences, 12 hops' r²SCAN prefactors moved by 0.08 of a decade (root mean square; 20%), but the harmonic approximation itself wasn't tested. Converged again in cells eight times as large, in r²SCAN at the lower cutoff, 61 barriers moved by 0.10 eV (root mean square; 12% of their mean), and most where the defect rearranges the film widely. Nine more had saddles whose filled level lay over r²SCAN's conduction edge or within 0.3 eV of it, and at least four of those ionised. Even with their electrons kept at the defect, the nine fell by 25% on average (17% in HSE06 at those structures), and two by over 75%. At the same structures, 31 r²SCAN barriers differed in VASP by 0.05 eV (root mean square; 6%). Against the RPA at the same structures, 36 barriers of defects with H were on average 12% lower in r²SCAN, and 7 to 8% in HSE06 and DD-PBE0, while HISS's scattered by 12%. For 24 of bare vacancies, the root mean square difference was 5% in HSE06 and DD-PBE0, 10% in r²SCAN and 14% in HISS.", "lab_check": "We found no measured barrier or rate that is known to be this defect's, so these values are unchecked. Models of films' anneals and transistors' drift that were built on like calculations have missed their tests against measurements.", "cell": {"atoms": "In12 Ga12 Zn48 O84", "side_Å": 12.49, "film's_density_g/cm³": 5.7}, "site": "cell 1, site 92, an O that was chosen beside its cell's widest void", "charges": [{"charge": "0", "start": {"hydrogen_is": "H₂", "hydrogen": [{"nearest_O_Å": 2.507, "other_H_Å": 0.753, "Bader_charge_e": 0.0}, {"nearest_O_Å": 2.554, "other_H_Å": 0.753, "Bader_charge_e": -0.01}]}, "search": "33 relaxations at neighbouring places, 24 NEBs and 30 saddles", "hops": [{"hop": "from H₂ to one H on metal and a hydroxyl", "saddles_on_the_way": 1, "H_moves_Å": [1.37, 2.51], "film's_change": {"furthest_move": "O by 0.38 Å"}, "saddle": {"its_unstable_mode_moves_most": "H", "hydrogen": [{"nearest_O_Å": 2.281, "its_metals": "Zn at 1.76 Å (4 O)", "other_H_Å": 0.931, "Bader_charge_e": -0.34}, {"nearest_O_Å": 1.354, "next_O_Å": 2.74, "between_those_O_Å": 3.49, "nearest_O's_metals": "Zn at 2.05 Å (4 O), In at 2.08 Å (5 O), Zn at 2.12 Å (4 O)", "its_metals": "Zn at 2.06 Å (4 O)", "other_H_Å": 0.931, "Bader_charge_e": 0.35}], "atoms_within_3.5_Å_of_the_moving_H_xyz": "H 0.00 0.00 0.00; H -0.45 -0.76 -0.31; O 0.59 1.18 0.32; Zn -2.01 -0.28 0.33; Zn 0.91 1.61 -1.66; Zn -0.63 1.73 1.97; O -1.16 -1.21 2.16; O 2.01 -1.06 1.61; In 2.24 1.16 1.58; Zn 0.43 -2.21 1.97; O 0.08 0.26 -2.99; O -2.66 0.55 -1.40; O -2.37 1.35 1.38; Zn 1.55 -0.98 -2.74", "imaginary_wavenumber_cm⁻¹": 692}, "end": {"hydrogen_is": "one H on metal and a hydroxyl", "hydrogen": [{"nearest_O_Å": 2.652, "its_metals": "Zn at 1.59 Å (3 O)", "other_H_Å": 1.702, "Bader_charge_e": -0.42}, {"nearest_O_Å": 0.989, "next_O_Å": 2.56, "between_those_O_Å": 2.91, "nearest_O's_metals": "Zn at 2.09 Å (4 O), In at 2.12 Å (5 O), Zn at 2.41 Å (4 O)", "other_H_Å": 1.702, "Bader_charge_e": 0.58}]}, "end_over_the_start_eV": {"r²SCAN": 0.0, "HSE06": -0.07, "DD-PBE0": -0.08, "HISS": -0.08, "HSE06, relaxed": -0.07}, "barrier_eV": {"r²SCAN": 0.33, "HSE06": 0.33, "DD-PBE0": 0.34, "HISS": 0.4, "HSE06, relaxed": 0.34}, "barrier's_range_across_methods": {"eV": 0.06, "percent_of_their_mean": 19}, "zero-point_change_eV": 0.0, "rates": {"100 °C": {"prefactor_THz": 2.1, "log10_of_the_rate_per_second": {"r²SCAN": 7.8, "HSE06": 7.8, "DD-PBE0": 7.7, "HISS": 7.0, "HSE06, relaxed": 7.8}, "range_in_decades": 0.9, "H's_rate_over_D's": 2.2}, "250 °C": {"prefactor_THz": 1.3, "log10_of_the_rate_per_second": {"r²SCAN": 8.9, "HSE06": 8.9, "DD-PBE0": 8.8, "HISS": 8.3, "HSE06, relaxed": 8.9}, "range_in_decades": 0.6, "H's_rate_over_D's": 2.1}, "400 °C": {"prefactor_THz": 0.93, "log10_of_the_rate_per_second": {"r²SCAN": 9.5, "HSE06": 9.5, "DD-PBE0": 9.4, "HISS": 9.0, "HSE06, relaxed": 9.4}, "range_in_decades": 0.5, "H's_rate_over_D's": 1.9}}}, {"hop": "from H₂ to one H on metal and a hydroxyl", "saddles_on_the_way": 1, "H_moves_Å": [1.45, 0.68], "film's_change": {"furthest_move": "Zn by 0.29 Å"}, "saddle": {"its_unstable_mode_moves_most": "H", "hydrogen": [{"nearest_O_Å": 1.252, "next_O_Å": 2.63, "between_those_O_Å": 2.83, "nearest_O's_metals": "Ga at 1.88 Å (4 O), Zn at 2.09 Å (5 O), In at 2.23 Å (5 O)", "other_H_Å": 1.013, "Bader_charge_e": 0.41}, {"nearest_O_Å": 2.261, "its_metals": "Zn at 1.81 Å (4 O)", "other_H_Å": 1.013, "Bader_charge_e": -0.41}], "atoms_within_3.5_Å_of_the_moving_H_xyz": "H 0.00 0.00 0.00; H 0.80 0.61 0.07; O -0.98 -0.77 0.04; Zn 0.53 2.08 1.09; Ga -2.33 0.34 0.74; O -1.29 1.41 1.82; In 0.07 -2.33 1.25; O 1.64 -2.30 -0.06; O -0.09 3.05 -0.58; O 0.95 -0.39 -2.96; Zn 0.55 2.19 -2.25; Zn -2.04 -2.29 -0.94; In 2.18 -1.61 -1.88; O -0.58 -1.39 2.99; Zn -0.36 0.47 3.32; O 1.41 1.24 2.84; In -1.16 -0.64 -3.18", "imaginary_wavenumber_cm⁻¹": 922}, "end": {"hydrogen_is": "one H on metal and a hydroxyl", "hydrogen": [{"nearest_O_Å": 0.987, "next_O_Å": 2.71, "between_those_O_Å": 2.79, "nearest_O's_metals": "Ga at 1.92 Å (4 O), Zn at 2.14 Å (5 O), In at 2.30 Å (5 O)", "other_H_Å": 1.782, "Bader_charge_e": 0.59}, {"nearest_O_Å": 2.725, "its_metals": "Zn at 1.62 Å (4 O)", "other_H_Å": 1.782, "Bader_charge_e": -0.45}]}, "end_over_the_start_eV": {"r²SCAN": 0.27, "HSE06": 0.21, "DD-PBE0": 0.2, "HISS": 0.2, "HSE06, relaxed": 0.2}, "barrier_eV": {"r²SCAN": 0.48, "HSE06": 0.48, "DD-PBE0": 0.49, "HISS": 0.57, "HSE06, relaxed": 0.48}, "barrier's_range_across_methods": {"eV": 0.08, "percent_of_their_mean": 17}, "zero-point_change_eV": -0.04, "rates": {"100 °C": {"prefactor_THz": 7.4, "log10_of_the_rate_per_second": {"r²SCAN": 6.3, "HSE06": 6.4, "DD-PBE0": 6.2, "HISS": 5.2, "HSE06, relaxed": 6.4}, "range_in_decades": 1.1, "H's_rate_over_D's": 3.3}, "250 °C": {"prefactor_THz": 3.0, "log10_of_the_rate_per_second": {"r²SCAN": 7.8, "HSE06": 7.8, "DD-PBE0": 7.7, "HISS": 7.0, "HSE06, relaxed": 7.8}, "range_in_decades": 0.8, "H's_rate_over_D's": 2.6}, "400 °C": {"prefactor_THz": 1.8, "log10_of_the_rate_per_second": {"r²SCAN": 8.6, "HSE06": 8.6, "DD-PBE0": 8.6, "HISS": 8.0, "HSE06, relaxed": 8.6}, "range_in_decades": 0.6, "H's_rate_over_D's": 2.3}}}, {"hop": "H₂ moves to another place", "saddles_on_the_way": 1, "H_moves_Å": [3.99, 4.35], "film's_change": {"furthest_move": "O by 0.29 Å"}, "saddle": {"its_unstable_mode_moves_most": "H", "hydrogen": [{"nearest_O_Å": 1.897, "its_metals": "In at 2.40 Å (5 O)", "other_H_Å": 0.754, "Bader_charge_e": 0.07}, {"nearest_O_Å": 2.095, "its_metals": "Zn at 1.98 Å (4 O), Zn at 2.18 Å (4 O)", "other_H_Å": 0.754, "Bader_charge_e": -0.11}], "atoms_within_3.5_Å_of_the_moving_H_xyz": "H 0.00 0.00 0.00; H -0.56 -0.13 0.49; Zn 1.40 1.39 0.13; O 2.02 -0.49 -0.23; Zn 0.93 -1.84 0.72; O -0.24 2.42 0.18; In -1.67 -1.18 -1.36; O -2.45 -0.21 0.38; O -0.58 -2.58 -0.23; Zn -2.04 1.64 0.72; O 0.00 -1.08 -2.56; O 0.43 -1.33 2.51; Zn 1.63 -1.66 -1.81; O 1.67 1.70 2.15", "imaginary_wavenumber_cm⁻¹": 138}, "end": {"hydrogen_is": "H₂", "hydrogen": [{"nearest_O_Å": 1.938, "its_metals": "Zn at 2.17 Å (4 O)", "other_H_Å": 0.75, "Bader_charge_e": 0.03}, {"nearest_O_Å": 2.233, "other_H_Å": 0.75, "Bader_charge_e": -0.06}]}, "end_over_the_start_eV": {"r²SCAN": 0.82, "HSE06": 0.82, "DD-PBE0": 0.81, "HISS": 0.82, "HSE06, relaxed": 0.82}, "barrier_eV": {"r²SCAN": 0.97, "HSE06": 0.99, "DD-PBE0": 0.99, "HISS": 1.01, "HSE06, relaxed": 0.99}, "barrier's_range_across_methods": {"eV": 0.04, "percent_of_their_mean": 4}, "zero-point_change_eV": 0.05, "rates": {"100 °C": {"prefactor_THz": 0.3, "log10_of_the_rate_per_second": {"r²SCAN": -1.7, "HSE06": -1.9, "DD-PBE0": -1.9, "HISS": -2.2, "HSE06, relaxed": -1.9}, "range_in_decades": 0.5, "H's_rate_over_D's": 1.0}, "250 °C": {"prefactor_THz": 0.4, "log10_of_the_rate_per_second": {"r²SCAN": 2.2, "HSE06": 2.1, "DD-PBE0": 2.1, "HISS": 1.9, "HSE06, relaxed": 2.0}, "range_in_decades": 0.4, "H's_rate_over_D's": 1.1}, "400 °C": {"prefactor_THz": 0.45, "log10_of_the_rate_per_second": {"r²SCAN": 4.4, "HSE06": 4.2, "DD-PBE0": 4.2, "HISS": 4.1, "HSE06, relaxed": 4.2}, "range_in_decades": 0.3, "H's_rate_over_D's": 1.2}}}]}], "note_on_the_runs": "A run of rough relaxations has up to four, with the time of all and the steps of the longest.", "run_times": ["rough r²SCAN relaxations of a search, in our DFT code, 9 runs (158 atoms): 97 to 478 s each on 8 vCPUs (AMD EPYC).", "rough r²SCAN bands, with their saddles and descents, in our DFT code, 24 runs (158 atoms): 237 to 1,687 s each on 8 vCPUs (AMD EPYC, Intel Xeon).", "r²SCAN saddle search and single point, in our DFT code, 3 runs (158 atoms): 237 to 267 s each on 8 vCPUs (AMD EPYC).", "single points in HSE06, DD-PBE0, HISS, with the search for lower states, in our DFT code, 6 runs (158 atoms): 34 to 47 s each on one H200.", "HSE06 saddle search and single point, in our DFT code, 3 runs (158 atoms): 30 to 38 s each on one H200.", "r²SCAN relaxation and single point, in our DFT code, 3 runs (158 atoms): 184 to 253 s each on 8 vCPUs (AMD EPYC).", "HSE06 relaxation and single point, in our DFT code, 3 runs (158 atoms): 22 to 28 s each on one H200.", "the whole cell's rough r²SCAN force constants, by finite differences, in our DFT code, 4 runs (158 atoms): 142 to 173 s each on one H200."]}